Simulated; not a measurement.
{"material": "Pm-3m ErMg(100) on Pnma Sb₂S₃(100)", "family": "metals on semiconductors and insulators", "design": {"substrate": "Sb2S3", "film": "ErMg", "fit": 1}, "method": "One abrupt interface between two stoichiometric slabs in vacuum, at 0 K, with the film strained to the substrate. Indices are on the axes of each space group's standard setting. Each crystal was relaxed beforehand in r²SCAN+rVV10 in VASP. The learned potential PET-MAD ranked its faces and endings, and with D3 chose the arrangement, and but for magnetic metals and some other magnets set the film's thinning and inner displacements and each slab's far face, which DFT holds as they are. r²SCAN+rVV10 in our DFT code (PAW, 480 eV, dipole correction) relaxed up to 6 Å on each side of the interface, and the same atoms of each slab alone, for up to three pairs of endings. The values are those of the pair with the highest work of separation less the cost of its two cuts, which is the potential's less what the bare slabs gain in DFT. Band edges are those of the unstrained bulk crystals in HSE06, plus any spin–orbit shift from r²SCAN in VASP, lined up by the atoms' potentials in each slab's middle, and followed to the interface along any field there.", "check_against_measurements": {"summary": "The barriers were compared with published measurements on 249 pairs, whatever face was measured and with a pair's two barriers related by its measured gap, and were 0.45 eV off for electrons and 0.53 for holes (root mean square), with the largest misses on wide gaps. Their differences between two substrates under one metal beat predicting none, though for electrons only narrowly without the gaps of over 5 eV, but those between two metals on one substrate didn't: they were 0.44 eV off against 0.38, though 70% of those measured at 0.2 eV or more had the right sign. The works were compared with those of 62 pairs, mostly from liquid drops on ceramics or glass and then raised by 28% (the median by which the solid metals' calculated surface energies exceed their liquids' measured surface tensions), and were 0.76 J/m² too high on average, most of all on nitrides, SiC and diamond, and their differences were worse than predicting none (1.04 against 0.54 J/m²). The dipole is unchecked. Where two metals' barriers were calculated to differ by 0.65 eV or more, the measured difference was typically a third of that, so a ranking of metals is the calculation's, and may not hold in real contacts. The 25 electron barriers that were calculated at 0.6 eV or less, with 1.5 eV or more for holes, were 0.5 eV too low on average. About a fifth of the library was added after this comparison: most of its magnets, ordered alloys and semimetals, every crystal of over 24 atoms, and those with Pr, Nd or a noble gas. Eleven electron barriers with those metals, seven of them Cr's, were then 0.77 eV off, or 0.43 without Cr on BN, which was 2.2 eV too low. Three more were stopped unfinished.", "properties": {"electron barrier": {"bar": "missed, with an error in a change of substrate of 0.63 eV, against a bar of 0.40 and 1.31 for predicting no change", "least_change_taken_as_resolved": "0.65 eV"}, "hole barrier": {"bar": "missed, with an error in a change of substrate of 0.80 eV, against a bar of 0.40 and 1.71 for predicting no change", "least_change_taken_as_resolved": "0.8 eV"}}, "failed": {"a barrier's change between two metals on one substrate": "an error of 0.44 eV, against a bar of 0.40 and 0.38 for predicting no change", "work of separation": "an error in a change of 1.04 J/m², against a bar of 0.45 and 0.54 for predicting no change"}}, "known_limit": "Against measurements of liquid metals on crystals with a gap, this method's works of separation did worse than predicting no change. They are those of ideal, clean faces, and can be many times the measured ones, above all on diamond, SiC and nitrides. Where our DFT code holds a lanthanide's 4f shell in the core, it uses pslibrary's PAW files with an added f projector. That projector was set by agreement with VASP, so a repeat in VASP isn't wholly independent.", "warnings": ["The 4f electrons of Er are held in the core, as for a trivalent atom, by pslibrary's PAW files with an added f projector that was set by agreement with VASP.", "Nothing tests how far the two crystals would react in time, or whether this interface could be grown. Other faces, endings or oxygen contents can give very different values."], "caution": "Some of these results are doubtful; see the notes after them.", "substrate": {"formula": "Sb2S3", "space_group": "Pnma", "lattice_lengths_A": [11.443, 3.839, 11.22], "face": "(100)", "cells_in_the_ending": 1, "outer_planes_before_relaxing": "S, SbS at 0.8 Å, SbS at 1.9 Å, SbS at 2.8 Å", "on_the_relaxed_bare_face": "each element's outermost atom lies at a depth of 0.0 Å for S and 0.7 Å for Sb", "hse06_gap_eV": 1.78, "r2scan_rvv10_gap_without_spin_orbit_coupling_eV": 1.47, "spin_orbit_coupling_included": true, "bare_ionisation_energy_eV": 5.78, "bare_electron_affinity_eV": 4.0}, "film": {"formula": "ErMg", "space_group": "Pm-3m", "lattice_lengths_A": [3.749, 3.749, 3.749], "face": "(100)", "cells_in_the_ending": 1, "outer_planes_before_relaxing": "Er, Mg at 1.9 Å", "on_the_relaxed_bare_face": "each element's outermost atom lies at a depth of 0.0 Å for Er and 1.8 Å for Mg", "note": "The lattice lengths are the unstrained crystal's, and the bare levels the strained film's.", "bare_work_function_eV": 3.09}, "fit": "6 cells of ErMg(100) on 2 of Sb₂S₃(100), with [010] along [010], in 86.1 Å² and 128 atoms; the film is strained by +2.4% and −0.2% in the plane and −1.2% along its normal", "values": {"electron_barrier_eV": 1.14, "hole_barrier_eV": 0.64, "work_of_separation_J_per_m2": 4.39, "shortest_distance_across_A": 2.47, "interface_dipole_eV": -2.05}, "standard_errors": {}, "definitions": {"electron_barrier_eV": "The substrate's conduction edge less the Fermi level.", "hole_barrier_eV": "The Fermi level less the substrate's valence edge.", "work_of_separation_J_per_m2": "The energy to part the interface into two relaxed slabs, with the film still strained.", "shortest_distance_across_A": "The shortest distance between an atom of the substrate and one of the film.", "interface_dipole_eV": "How far joining raises the film's levels against the substrate's, from where a common vacuum level puts them."}, "search": ["the learned potential PET-MAD, with D3's dispersion, relaxed 32 placings of 2 pairs of endings, and has a work of separation of 4.40 J/m² for this one", "Sb₂S₃ ends, before relaxing and in one cell of its face, in S, SbS at 0.8 Å, SbS at 1.9 Å, SbS at 2.8 Å", "ErMg ends, before relaxing and in one cell of its face, in Er, Mg at 1.9 Å", "the potential has no spin, and was given Y in place of Er"], "other_endings": [], "bonding": "shortest distance across 2.47 Å (Mg–S, the film's atom first); contacts within 1.17 times their covalent radii and 0.7 Å of both atoms' shortest: Mg–S 4.6 per nm² at 2.47–2.55 Å, Er–S 20.9 per nm² at 2.64–2.68 Å, Er–Sb 11.6 per nm² at 2.99–3.24 Å", "structure": {"cell_A": [[7.678, 0.0, 0.0], [0.0, 11.22, 0.0], [0.0, 0.0, 50.4]], "symbols": "S Sb S S Sb Sb S S Sb S S Sb S S Sb Sb S S Sb S S Sb S S Sb Sb S S Sb S S Sb S S Sb Sb S S Sb S S Sb S S Sb Sb S S Sb S S Sb S S Sb Sb S S Sb S S Sb S S Sb Sb S S Sb S S Sb S S Sb Sb S S Sb S Mg Er Mg Er Mg Er Mg Er Mg Er Mg Er Mg Er Mg Er Mg Er Mg Er Mg Er Mg Er Mg Er Mg Er Mg Er Mg Er Mg Er Mg Er Mg Er Mg Er Mg Er Mg Er Mg Er Mg Er", "substrate_atoms": 80, "positions_from_the_learned_potential_A": [[0.95, 2.08, 6.86], [2.87, 0.43, 7.55], [2.87, 4.95, 7.6], [0.96, 9.77, 8.68], [0.95, 3.83, 8.79], [2.87, 7.6, 9.54], [2.87, 1.31, 9.82], [0.95, 6.25, 10.57], [0.95, 10.8, 10.91], [2.87, 9.02, 11.59], [0.96, 3.47, 12.59], [2.88, 5.22, 13.24], [2.88, 0.68, 13.51], [0.96, 6.98, 14.36], [0.96, 1.95, 14.61], [2.88, 9.27, 15.26], [2.88, 4.24, 15.51], [0.96, 10.54, 16.36], [0.96, 6.0, 16.63], [2.88, 7.75, 17.28], [0.96, 2.14, 18.31], [2.88, 0.39, 18.96], [2.88, 4.93, 19.24], [0.96, 9.85, 20.08], [0.96, 3.66, 20.33], [2.88, 7.56, 20.98], [2.88, 1.37, 21.23], [0.96, 6.29, 22.08], [0.96, 10.83, 22.35], [2.88, 9.08, 23.0], [0.95, 3.68, 23.98], [2.83, 5.55, 24.84], [2.85, 0.73, 24.95], [0.93, 6.97, 25.93], [0.96, 2.37, 26.01], [2.43, 10.44, 26.86], [2.9, 4.08, 26.88], [0.95, 2.76, 29.52], [0.95, 6.73, 28.46], [4.79, 10.32, 29.69], [4.79, 2.08, 6.86], [6.71, 0.43, 7.55], [6.71, 4.95, 7.6], [4.79, 9.77, 8.68], [4.79, 3.83, 8.79], [6.71, 7.6, 9.54], [6.71, 1.31, 9.82], [4.79, 6.25, 10.57], [4.79, 10.8, 10.91], [6.71, 9.02, 11.59], [4.8, 3.47, 12.59], [6.72, 5.22, 13.24], [6.72, 0.68, 13.51], [4.8, 6.98, 14.36], [4.8, 1.95, 14.61], [6.72, 9.27, 15.26], [6.72, 4.24, 15.51], [4.8, 10.54, 16.36], [4.8, 6.0, 16.63], [6.72, 7.75, 17.28], [4.8, 2.14, 18.31], [6.72, 0.39, 18.96], [6.72, 4.93, 19.24], [4.8, 9.85, 20.08], [4.8, 3.66, 20.33], [6.72, 7.56, 20.98], [6.72, 1.37, 21.23], [4.8, 6.29, 22.08], [4.8, 10.83, 22.35], [6.72, 9.08, 23.0], [4.79, 3.56, 24.02], [6.66, 5.52, 24.82], [6.73, 0.7, 24.98], [4.78, 7.02, 25.96], [4.8, 2.23, 26.04], [7.22, 10.56, 26.99], [6.69, 4.06, 26.89], [4.79, 2.76, 29.53], [4.79, 6.72, 28.46], [0.96, 10.28, 29.81], [0.96, 10.28, 43.54], [6.71, 0.93, 41.59], [0.96, 10.28, 39.67], [6.72, 0.93, 37.8], [0.96, 10.28, 35.95], [6.7, 0.97, 34.09], [0.97, 10.36, 32.28], [6.72, 0.92, 29.81], [0.96, 6.54, 43.54], [6.71, 8.41, 41.59], [0.96, 6.54, 39.67], [6.72, 8.41, 37.8], [0.96, 6.54, 35.95], [6.7, 8.37, 34.01], [0.96, 6.45, 31.97], [6.7, 8.47, 30.0], [0.96, 2.8, 43.54], [6.71, 4.67, 41.59], [0.96, 2.8, 39.67], [6.72, 4.67, 37.8], [0.96, 2.8, 35.95], [6.71, 4.67, 34.02], [0.98, 2.79, 32.08], [6.71, 4.66, 29.57], [4.8, 10.28, 43.54], [2.87, 0.93, 41.59], [4.8, 10.28, 39.67], [2.88, 0.93, 37.8], [4.8, 10.28, 35.95], [2.88, 0.97, 34.11], [4.78, 10.37, 32.21], [2.86, 0.9, 29.63], [4.8, 6.54, 43.54], [2.87, 8.41, 41.59], [4.8, 6.54, 39.67], [2.88, 8.41, 37.8], [4.8, 6.54, 35.95], [2.88, 8.37, 34.02], [4.79, 6.45, 31.97], [2.89, 8.47, 30.02], [4.8, 2.8, 43.54], [2.87, 4.67, 41.59], [4.8, 2.8, 39.67], [2.88, 4.67, 37.8], [4.8, 2.8, 35.95], [2.87, 4.67, 34.02], [4.77, 2.79, 32.08], [2.87, 4.66, 29.57]], "relaxed_positions_A": [[0.95, 2.08, 6.86], [2.87, 0.43, 7.55], [2.87, 4.95, 7.6], [0.96, 9.77, 8.68], [0.95, 3.83, 8.79], [2.87, 7.6, 9.54], [2.87, 1.31, 9.82], [0.95, 6.25, 10.57], [0.95, 10.8, 10.91], [2.87, 9.02, 11.59], [0.96, 3.47, 12.59], [2.88, 5.22, 13.24], [2.88, 0.68, 13.51], [0.96, 6.98, 14.36], [0.96, 1.95, 14.61], [2.88, 9.27, 15.26], [2.88, 4.24, 15.51], [0.96, 10.54, 16.36], [0.96, 6.0, 16.63], [2.88, 7.75, 17.28], [0.96, 2.14, 18.31], [2.88, 0.39, 18.96], [2.88, 4.93, 19.24], [0.96, 9.85, 20.08], [0.96, 3.66, 20.33], [2.88, 7.56, 20.98], [2.88, 1.37, 21.23], [0.96, 6.29, 22.08], [0.96, 10.83, 22.35], [2.88, 9.08, 23.0], [0.94, 3.79, 24.0], [2.83, 5.63, 24.93], [2.83, 0.76, 24.93], [0.94, 7.0, 26.1], [0.95, 2.39, 25.99], [2.41, 10.63, 26.98], [2.9, 4.09, 26.92], [0.95, 2.68, 29.49], [0.96, 6.63, 28.62], [4.79, 10.27, 29.67], [4.79, 2.08, 6.86], [6.71, 0.43, 7.55], [6.71, 4.95, 7.6], [4.79, 9.77, 8.68], [4.79, 3.83, 8.79], [6.71, 7.6, 9.54], [6.71, 1.31, 9.82], [4.79, 6.25, 10.57], [4.79, 10.8, 10.91], [6.71, 9.02, 11.59], [4.8, 3.47, 12.59], [6.72, 5.22, 13.24], [6.72, 0.68, 13.51], [4.8, 6.98, 14.36], [4.8, 1.95, 14.61], [6.72, 9.27, 15.26], [6.72, 4.24, 15.51], [4.8, 10.54, 16.36], [4.8, 6.0, 16.63], [6.72, 7.75, 17.28], [4.8, 2.14, 18.31], [6.72, 0.39, 18.96], [6.72, 4.93, 19.24], [4.8, 9.85, 20.08], [4.8, 3.66, 20.33], [6.72, 7.56, 20.98], [6.72, 1.37, 21.23], [4.8, 6.29, 22.08], [4.8, 10.83, 22.35], [6.72, 9.08, 23.0], [4.81, 3.67, 24.03], [6.65, 5.55, 24.88], [6.75, 0.73, 24.95], [4.77, 7.05, 26.14], [4.8, 2.25, 26.0], [7.19, 10.65, 27.04], [6.67, 4.08, 26.92], [4.79, 2.67, 29.49], [4.79, 6.63, 28.61], [0.96, 10.24, 29.75], [0.95, 10.26, 43.37], [6.71, 0.91, 41.42], [0.96, 10.26, 39.51], [6.71, 0.91, 37.63], [0.95, 10.26, 35.78], [6.71, 0.94, 33.96], [0.96, 10.3, 32.22], [6.72, 0.86, 29.9], [0.95, 6.52, 43.37], [6.71, 8.39, 41.42], [0.96, 6.52, 39.51], [6.71, 8.39, 37.63], [0.95, 6.52, 35.78], [6.7, 8.33, 33.92], [0.96, 6.43, 31.94], [6.71, 8.45, 30.01], [0.95, 2.78, 43.37], [6.71, 4.65, 41.42], [0.96, 2.78, 39.51], [6.71, 4.65, 37.63], [0.95, 2.78, 35.78], [6.71, 4.66, 33.92], [0.97, 2.79, 32.04], [6.71, 4.53, 29.56], [4.79, 10.26, 43.37], [2.87, 0.91, 41.42], [4.79, 10.26, 39.51], [2.87, 0.91, 37.63], [4.79, 10.26, 35.78], [2.88, 0.94, 33.97], [4.78, 10.3, 32.17], [2.87, 0.86, 29.81], [4.79, 6.52, 43.37], [2.87, 8.39, 41.42], [4.79, 6.52, 39.51], [2.87, 8.39, 37.63], [4.79, 6.52, 35.78], [2.88, 8.33, 33.93], [4.79, 6.43, 31.94], [2.88, 8.45, 30.02], [4.79, 2.78, 43.37], [2.87, 4.65, 41.42], [4.79, 2.78, 39.51], [2.87, 4.65, 37.63], [4.79, 2.78, 35.78], [2.88, 4.67, 33.93], [4.78, 2.79, 32.03], [2.87, 4.54, 29.56]], "largest_force_eV_per_A": 0.046}, "notes_on_the_results": {"warnings": ["The joined cell has rearranged, moving an atom of S in Sb₂S₃ by 3.8 Å, and another search could end elsewhere.", "The crystals have begun to react or mix, and the values include that. These atoms have lost at least half of their shortest bonds to their own crystal, and are bonded to the other: 3 S of Sb₂S₃ (from Sb to Mg) and 2 Sb of Sb₂S₃ (from S to Er)."]}, "run_times": ["structure search with the learned potential PET-MAD and D3 (128 atoms): 377 s on 16 vCPUs (AMD EPYC).", "r²SCAN+rVV10 potentials and edges of a bulk crystal in our DFT code (20 atoms): 6 s on 16 vCPUs (AMD EPYC).", "HSE06 band edges of a bulk crystal in our DFT code (20 atoms): 18 s on 16 vCPUs (AMD EPYC).", "r²SCAN+rVV10 relaxation of a slab in our DFT code, 3 runs (48 to 128 atoms): 47 to 323 s each on 16 vCPUs (Intel Xeon).", "r²SCAN+rVV10 single point of a slab in our DFT code, 3 runs (48 to 128 atoms): 25 to 735 s each on 16 vCPUs (Intel Xeon)."]}